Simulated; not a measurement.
{"formula": "GdBi3V4O16", "space_group": "C222", "property": "effective masses", "method": {"name": "r²SCAN without spin–orbit coupling or phonons, as the bare bands' conductivity masses, averaged over each edge's carriers at 300 K", "program": "The DFT code and BoltzTraP2 26.3.1", "known_error": "We have no test on magnets, whose masses depend strongly on the functional."}, "notes": ["A carrier's mass is the harmonic mean over directions.", "The distance to the next band is the least at one k-point, among the states within 0.1 eV of the edge.", "A density-of-states mass is that of one band with both spins which would hold as many carriers.", "Spin–orbit coupling on its heavy atoms can change the masses markedly.", "The moments are held in their order, which a real crystal may have lost at 300 K. Another order, even of nearly the same energy, can halve or double a heavy mass.", "Values are capped at 50 mₑ. A heavier mass is only rough, and the interpolation's noise can make it far too light.", "The calculated cell is nearly 2 copies of a smaller one. That folds the bands, so the next band can be the same one, brought from another wavevector.", "The remaining notes are on the crystal's structure and ground state.", "With spin–orbit coupling a gap in r²SCAN is usually too narrow, so it needn't be nearer the real one than the gap without.", "r²SCAN can choose the wrong magnetic order, or give one to a crystal that really has none."], "caution": "The crystal's structure or ground state is in some doubt; see the notes after the results.", "values": {"electron_mass_mₑ": 2.2, "electron_masses_by_direction_mₑ": {"along a": 0.83, "along b": 6.9, "along c": "over 50"}, "electron_density_of_states_mass_mₑ": 8.1, "effective_density_of_conduction_states_at_300_K_per_cm3": 5.7e+20, "distance_to_the_next_conduction_band_of_its_spin_eV": 0.04, "distance_to_the_conduction_bottom_of_the_other_spin_eV": 0.0, "hole_mass_mₑ": 1.8, "hole_masses_by_direction_mₑ": {"along a": 0.74, "along b": 4.4, "along c": 8.0}, "hole_density_of_states_mass_mₑ": 3.3, "effective_density_of_valence_states_at_300_K_per_cm3": 1.5e+20, "distance_to_the_next_valence_band_of_its_spin_eV": 0.08, "distance_to_the_valence_top_of_the_other_spin_eV": 0.01}, "structure": {"cell": {"a": 6.415, "b": 10.296, "c": 10.304}, "sites": [["Gd", "2a", 0, 0, 0], ["Bi", "2c", 0.5, 0, 0.5], ["Bi", "4k", 0.25, 0.25, 0.2486], ["V", "2b", 0, 0.5, 0], ["V", "2d", 0, 0, 0.5], ["V", "4k", 0.25, 0.25, 0.7529], ["O", "8l", 0.081, 0.1585, 0.8435], ["O", "8l", 0.081, 0.3407, 0.6616], ["O", "8l", 0.1696, 0.0908, 0.4093], ["O", "8l", 0.1722, 0.4103, 0.0897]], "relaxed_in": "r²SCAN", "starting_structure": "a guess, made by putting other elements into another crystal's structure, and relaxing or resizing it with learned potentials"}, "ground_state": {"method": "r²SCAN", "program": "dft", "energy_above_hull_meV_per_atom": 2, "magnetic_order": "ferromagnetic", "kind_of_order_is_decided_in_this_method": false}, "notes_on_the_results": {"notes": ["Electrons: 0.83 mₑ along a, 6.87 along b and 65 along c, with a harmonic mean of 2.19. Their density-of-states mass, that of one band with both spins which would hold as many carriers as all their valleys do, is 8.05 mₑ. At the edge's own wavevector, the next band of its spin lies 0.28 eV higher. Among the states within 0.1 eV of the edge, that vertical distance falls to about 0.04 eV. The other spin's edge lies at about the same level.", "The remaining notes are on the crystal's structure and ground state.", "The magnetic order is undecided, since the lowest states are too close to rank with confidence.", "Without spin–orbit coupling, a wide gap in r²SCAN of an oxide of Bi is typically within about 10% of the measured edge of absorption."]}, "run_times": {"this_property": ["r²SCAN single point with band energies, 7 runs (24 atoms, 108 k-points, spin-polarised): from 16 s (bands at 6 k-points) to 5.5 min (bands at 320 k-points) on 16 vCPUs, summing to 16 min.", "BoltzTraP2, band interpolation and Boltzmann transport (24 atoms, 12 bands, 464 irreducible k-points): 15 s on 4 vCPUs (AMD EPYC).", "Together these used 4.3 vCPU-hours."]}}